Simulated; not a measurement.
{"material": "R3m BaTiO₃(11-20) on P4₁2₁2 MgAs₄(100)", "family": "junctions of semiconductors and insulators", "design": {"substrate": "MgAs4", "film": "BaTiO3 R3m", "fit": 1}, "method": "One abrupt interface between two stoichiometric slabs in vacuum, at 0 K, with the film strained to the substrate. The bulk runs that line the slabs up are on that build too, but HSE06's edges are from an earlier one, and keep the places that they have there against the middle of r²SCAN+rVV10's gap. Indices are on the axes of each space group's standard setting. Each crystal was relaxed beforehand in r²SCAN+rVV10 in VASP. The learned potential PET-MAD ranked its faces and endings, and with D3 chose the arrangement, and but for magnetic metals and some other magnets set the film's thinning and inner displacements and each slab's far face, which DFT at first holds as they are. On earlier builds of our DFT code (PAW, 480 eV, dipole correction), r²SCAN+rVV10 first relaxed up to 6 Å on each side of the interface, and the same atoms of each slab alone, for up to three pairs of endings. The reported pair is the one that then had the highest work of separation less the cost of its two cuts, which is the potential's less what the bare slabs gain in DFT. Our DFT code's own optimiser moved every atom of the film, in the joined cell and alone, and the substrate's outer layers in the joined cell. The bare substrate stayed as it was. Band edges are those of the unstrained bulk crystals in HSE06, plus any spin–orbit shift, lined up by the atoms' potentials in each slab's middle, and followed to the interface along any field there. The spin–orbit shifts of MgAs₄ and BaTiO₃ are from r²SCAN in VASP.", "check_against_measurements": {"summary": "The valence offsets were compared with published measurements on 103 pairs, whatever face was measured, and the conduction offsets on 40, many of them derived from measured gaps. They were 0.91 and 0.93 eV off (root mean square). Half of the valence offsets were within 0.38 eV, but 19 missed by over 1 eV, and the worst by 3.9 eV. Sorted afterwards, those with a face that is said to be made neutral by a partly filled plane, or with a warning of a field, did no better than predicting no change, and those with a gap of over 6 eV were about 1.2 eV off. The work and the dipole are unchecked. About a fifth of the library was added after this comparison: most of its magnets, ordered alloys and semimetals, every crystal of over 24 atoms, and those with Pr, Nd or a noble gas.", "properties": {"valence offset": {"bar": "missed, with a mean error in a change of 0.92 eV, against a bar of 0.35 and 1.76 for predicting no change", "least_change_taken_as_resolved": "0.95 eV"}, "conduction offset": {"bar": "missed, with a mean error in a change of 0.70 eV, against a bar of 0.35 and 1.42 for predicting no change", "least_change_taken_as_resolved": "0.95 eV"}}}, "warnings": ["Nothing tests how far the two crystals would react in time, or whether this interface could be grown. Other faces, endings or oxygen contents can give very different values."], "caution": "Some of these results are doubtful; see the notes after them.", "substrate": {"formula": "MgAs4", "space_group": "P4_12_12", "lattice_lengths_A": [5.401, 5.401, 15.846], "face": "(100)", "cells_in_the_ending": 1, "outer_planes_before_relaxing": "Mg, As at 0.9 Å, As₂ at 1.5 Å, As at 2.0 Å (the cut goes through a plane of As₃, and leaves it partly filled, with As)", "on_the_relaxed_bare_face": "each element's outermost atom lies at a depth of 0.0 Å for As and 0.2 Å for Mg", "hse06_gap_eV": 1.4, "r2scan_rvv10_gap_without_spin_orbit_coupling_eV": 1.08, "spin_orbit_coupling_included": true, "bare_ionisation_energy_eV": 4.85, "bare_electron_affinity_eV": 3.45}, "film": {"formula": "BaTiO3", "space_group": "R3m", "lattice_lengths_A": [5.654, 5.654, 6.944], "face": "(11-20)", "cells_in_the_ending": 1, "outer_planes_before_relaxing": "O, BaTiO at 1.4 Å, O₂ at 2.8 Å (the cut goes through a plane of O₂, and leaves it partly filled, with O)", "on_the_relaxed_bare_face": "each element's outermost atom lies at a depth of 0.0 Å for O, 1.0 Å for Ba and 1.3 Å for Ti", "note": "The lattice lengths are the unstrained crystal's, and the bare levels the strained film's.", "hse06_gap_eV": 3.67, "r2scan_rvv10_gap_without_spin_orbit_coupling_eV": 2.59, "spin_orbit_coupling_included": true, "bare_ionisation_energy_eV": 7.06, "bare_electron_affinity_eV": 3.39}, "fit": "4 cells of BaTiO₃(11-20) on 1 of MgAs₄(100), with [1-102] along [010], in 85.6 Å² and 230 atoms; the film is strained by −1.0% and −4.7% in the plane, and started at +1.8% along its normal", "values": {"valence_offset_eV": -2.67, "conduction_offset_eV": -0.41, "work_of_separation_J_per_m2": 0.83, "shortest_distance_across_A": 1.86, "interface_dipole_eV": -0.46, "alignment": "staggered (type II), with the lower conduction edge in BaTiO₃ and the higher valence edge in MgAs₄"}, "standard_errors": {}, "definitions": {"valence_offset_eV": "The film's valence edge less the substrate's.", "conduction_offset_eV": "The film's conduction edge less the substrate's.", "work_of_separation_J_per_m2": "The energy to part the interface into two relaxed slabs, with the film still strained.", "shortest_distance_across_A": "The shortest distance between an atom of the substrate and one of the film.", "interface_dipole_eV": "How far joining raises the film's levels against the substrate's, from where a common vacuum level puts them."}, "search": ["the learned potential PET-MAD, with D3's dispersion, relaxed 64 placings of 2 pairs of endings, and has a work of separation of 0.85 J/m² for this one", "MgAs₄ ends, before relaxing and in one cell of its face, in Mg, As at 0.9 Å, As₂ at 1.5 Å, As at 2.0 Å (the cut goes through a plane of As₃, and leaves it partly filled, with As)", "BaTiO₃ ends, before relaxing and in one cell of its face, in O, BaTiO at 1.4 Å, O₂ at 2.8 Å (the cut goes through a plane of O₂, and leaves it partly filled, with O)"], "other_endings": ["ranked 0.07 J/m² behind, while the films were nearly rigid, was the pair with MgAs₄ ending in Mg, As at 1.1 Å, As at 1.5 Å, As at 2.0 Å (the cut goes through a plane of As₂, and leaves it partly filled, with As)", "only the first pair of endings had its film freed, so the others' values aren't given"], "bonding": "shortest distance across 1.86 Å (O–As, the film's atom first); contacts within 1.17 times their covalent radii and 0.7 Å of both atoms' shortest: O–As 1.2 per nm² at 1.86 Å, O–Mg 2.3 per nm² at 2.03–2.12 Å, Ti–As 1.2 per nm² at 2.89 Å, Ba–As 5.8 per nm² at 3.28–3.65 Å", "structure": {"cell_A": [[5.401, 0.0, 0.0], [0.0, 15.846, 0.0], [0.0, 0.0, 60.48]], "symbols": "Mg As As As As Mg As As As As As As As As Mg Mg As As As As As As As As Mg Mg As As As As As As As As Mg Mg As As As As As As As As Mg Mg As As As As As As As As Mg Mg As As As As As As As As Mg Mg As As As As As As As As Mg Mg As As As As As As As As Mg As As As As Mg O Ba Ti O O O Ba Ti O O O Ba Ti O O O Ba Ti O O O Ba Ti O O O Ba Ti O O O Ba Ti O O O Ba Ti O O O Ba Ti O O O Ba Ti O O O Ba Ti O O O Ba Ti O O O Ba Ti O O O Ba Ti O O O Ba Ti O O O Ba Ti O O O Ba Ti O O O Ba Ti O O O Ba Ti O O O Ba Ti O O O Ba Ti O O O Ba Ti O O O Ba Ti O O O Ba Ti O O O Ba Ti O O O Ba Ti O O O Ba Ti O O O Ba Ti O O", "substrate_atoms": 90, "positions_from_the_learned_potential_A": [[1.71, 11.59, 7.76], [3.16, 13.8, 7.56], [0.35, 0.22, 8.8], [2.86, 9.39, 8.28], [4.82, 12.49, 8.76], [1.17, 8.07, 9.82], [2.42, 14.98, 9.56], [5.26, 2.16, 9.93], [3.48, 10.89, 10.1], [4.89, 5.96, 10.24], [0.49, 13.81, 10.54], [1.85, 3.29, 10.78], [0.07, 10.02, 11.18], [3.17, 7.16, 11.45], [4.32, 0.04, 11.53], [1.68, 11.9, 12.17], [0.38, 4.74, 12.14], [2.81, 1.98, 12.58], [4.46, 8.67, 12.89], [3.26, 13.89, 13.04], [2.16, 5.94, 13.28], [0.95, 0.75, 13.52], [2.58, 9.9, 13.7], [5.04, 12.63, 14.1], [3.77, 3.96, 14.22], [1.07, 7.92, 14.79], [2.34, 15.1, 14.91], [5.28, 1.98, 15.32], [3.65, 11.14, 15.5], [4.86, 5.94, 15.73], [0.54, 13.87, 15.98], [1.75, 3.22, 16.22], [0.12, 9.9, 16.4], [3.06, 7.18, 16.8], [4.33, 0.0, 16.92], [1.63, 11.88, 17.49], [0.36, 4.71, 17.61], [2.82, 1.98, 18.02], [4.45, 8.67, 18.2], [3.24, 13.86, 18.43], [2.16, 5.94, 18.68], [0.95, 0.75, 18.92], [2.58, 9.9, 19.1], [5.04, 12.63, 19.5], [3.77, 3.96, 19.62], [1.07, 7.92, 20.19], [2.34, 15.1, 20.31], [5.28, 1.98, 20.72], [3.65, 11.14, 20.9], [4.86, 5.94, 21.13], [0.54, 13.87, 21.38], [1.75, 3.22, 21.62], [0.12, 9.9, 21.8], [3.06, 7.18, 22.2], [4.33, 0.0, 22.32], [1.63, 11.88, 22.89], [0.36, 4.71, 23.01], [2.82, 1.98, 23.42], [4.45, 8.67, 23.6], [3.24, 13.86, 23.83], [2.16, 5.94, 24.08], [0.95, 0.75, 24.32], [2.58, 9.9, 24.5], [5.04, 12.63, 24.9], [3.77, 3.96, 25.02], [1.07, 7.92, 25.59], [2.34, 15.1, 25.71], [5.28, 1.98, 26.12], [3.65, 11.14, 26.3], [4.86, 5.99, 26.58], [0.58, 13.83, 26.77], [1.76, 3.25, 26.85], [0.05, 9.88, 27.26], [3.06, 7.15, 27.77], [4.41, 15.79, 27.68], [1.59, 11.81, 28.34], [0.48, 4.71, 28.36], [2.85, 1.9, 28.49], [4.45, 8.67, 29.14], [3.22, 13.83, 29.16], [2.19, 5.85, 29.64], [0.91, 1.0, 29.56], [2.44, 9.81, 30.02], [5.03, 12.7, 30.38], [3.92, 3.73, 29.97], [2.28, 15.32, 30.83], [0.3, 2.44, 31.39], [3.21, 11.45, 31.56], [0.48, 14.27, 31.99], [4.2, 0.56, 32.45], [3.24, 14.38, 52.92], [1.9, 12.41, 51.9], [4.42, 14.4, 51.62], [4.71, 12.38, 51.73], [3.28, 14.38, 50.23], [0.65, 14.36, 50.34], [4.58, 12.43, 48.83], [1.84, 14.46, 48.86], [1.88, 12.37, 48.86], [0.53, 14.37, 47.41], [3.23, 14.37, 47.46], [1.91, 12.43, 45.98], [4.65, 14.46, 45.98], [4.57, 12.37, 45.99], [3.23, 14.37, 44.53], [0.53, 14.37, 44.58], [4.61, 12.43, 43.11], [1.95, 14.46, 43.1], [1.87, 12.37, 43.11], [0.53, 14.37, 41.65], [3.23, 14.37, 41.7], [1.91, 12.43, 40.23], [4.65, 14.46, 40.22], [4.57, 12.37, 40.24], [3.26, 14.36, 38.81], [0.55, 14.36, 38.79], [4.62, 12.43, 37.4], [1.9, 14.46, 37.4], [1.93, 12.34, 37.33], [0.68, 14.35, 35.91], [3.34, 14.38, 36.04], [1.94, 12.47, 34.44], [4.51, 14.35, 34.62], [4.67, 12.4, 34.58], [3.29, 14.55, 33.35], [3.24, 10.41, 52.92], [1.9, 8.45, 51.9], [4.42, 10.44, 51.62], [4.71, 8.42, 51.73], [3.28, 10.42, 50.23], [0.65, 10.4, 50.34], [4.58, 8.47, 48.83], [1.84, 10.5, 48.86], [1.88, 8.41, 48.86], [0.53, 10.41, 47.41], [3.23, 10.41, 47.46], [1.91, 8.47, 45.98], [4.65, 10.5, 45.98], [4.57, 8.41, 45.99], [3.23, 10.41, 44.53], [0.53, 10.41, 44.58], [4.61, 8.47, 43.11], [1.95, 10.5, 43.1], [1.87, 8.41, 43.11], [0.53, 10.41, 41.65], [3.23, 10.41, 41.7], [1.91, 8.47, 40.23], [4.65, 10.5, 40.22], [4.57, 8.41, 40.24], [3.26, 10.4, 38.75], [0.55, 10.42, 38.76], [4.61, 8.44, 37.38], [1.91, 10.44, 37.41], [1.9, 8.44, 37.34], [0.66, 10.42, 35.8], [3.25, 10.37, 35.86], [2.0, 8.51, 33.95], [4.59, 10.41, 34.68], [4.75, 8.42, 34.5], [3.84, 10.41, 32.94], [3.24, 6.45, 52.92], [1.9, 4.49, 51.9], [4.42, 6.48, 51.62], [4.71, 4.46, 51.73], [3.28, 6.46, 50.23], [0.65, 6.44, 50.34], [4.58, 4.51, 48.83], [1.84, 6.54, 48.86], [1.88, 4.45, 48.86], [0.53, 6.45, 47.41], [3.23, 6.45, 47.46], [1.91, 4.51, 45.98], [4.65, 6.54, 45.98], [4.57, 4.45, 45.99], [3.23, 6.45, 44.53], [0.53, 6.45, 44.58], [4.61, 4.51, 43.11], [1.95, 6.54, 43.1], [1.87, 4.45, 43.11], [0.53, 6.45, 41.65], [3.23, 6.45, 41.7], [1.91, 4.51, 40.23], [4.65, 6.54, 40.22], [4.57, 4.45, 40.24], [3.25, 6.47, 38.79], [0.54, 6.48, 38.75], [4.61, 4.52, 37.39], [1.87, 6.52, 37.31], [1.91, 4.48, 37.41], [0.73, 6.43, 35.77], [3.36, 6.48, 36.02], [1.91, 4.41, 33.63], [4.46, 6.47, 34.63], [4.67, 4.46, 34.43], [3.29, 6.49, 33.27], [3.24, 2.49, 52.92], [1.9, 0.53, 51.9], [4.42, 2.52, 51.62], [4.71, 0.5, 51.73], [3.28, 2.49, 50.23], [0.65, 2.48, 50.34], [4.58, 0.55, 48.83], [1.84, 2.58, 48.86], [1.88, 0.48, 48.86], [0.53, 2.49, 47.41], [3.23, 2.49, 47.46], [1.91, 0.55, 45.98], [4.65, 2.58, 45.98], [4.57, 0.49, 45.99], [3.23, 2.49, 44.53], [0.53, 2.49, 44.58], [4.61, 0.55, 43.11], [1.95, 2.58, 43.1], [1.87, 0.49, 43.11], [0.53, 2.49, 41.65], [3.23, 2.49, 41.7], [1.91, 0.55, 40.23], [4.65, 2.58, 40.22], [4.57, 0.49, 40.24], [3.25, 2.5, 38.79], [0.55, 2.5, 38.78], [4.61, 0.56, 37.41], [1.87, 2.63, 37.38], [1.91, 0.48, 37.37], [0.64, 2.53, 35.89], [3.3, 2.51, 36.01], [1.86, 0.55, 34.57], [4.47, 2.58, 34.65], [4.75, 0.52, 34.5], [3.32, 2.28, 33.27]], "relaxed_positions_A": [[1.71, 11.59, 7.76], [3.16, 13.8, 7.56], [0.35, 0.22, 8.8], [2.86, 9.39, 8.28], [4.82, 12.49, 8.76], [1.17, 8.07, 9.82], [2.42, 14.98, 9.56], [5.26, 2.16, 9.93], [3.48, 10.89, 10.1], [4.89, 5.96, 10.24], [0.49, 13.81, 10.54], [1.85, 3.29, 10.78], [0.07, 10.02, 11.18], [3.17, 7.16, 11.45], [4.32, 0.04, 11.53], [1.68, 11.9, 12.17], [0.38, 4.74, 12.14], [2.81, 1.98, 12.58], [4.46, 8.67, 12.89], [3.26, 13.89, 13.04], [2.16, 5.94, 13.28], [0.95, 0.75, 13.52], [2.58, 9.9, 13.7], [5.04, 12.63, 14.1], [3.77, 3.96, 14.22], [1.07, 7.92, 14.79], [2.34, 15.1, 14.91], [5.28, 1.98, 15.32], [3.65, 11.14, 15.5], [4.86, 5.94, 15.73], [0.54, 13.87, 15.98], [1.75, 3.22, 16.22], [0.12, 9.9, 16.4], [3.06, 7.18, 16.8], [4.33, 0.0, 16.92], [1.63, 11.88, 17.49], [0.36, 4.71, 17.61], [2.82, 1.98, 18.02], [4.45, 8.67, 18.2], [3.24, 13.86, 18.43], [2.16, 5.94, 18.68], [0.95, 0.75, 18.92], [2.58, 9.9, 19.1], [5.04, 12.63, 19.5], [3.77, 3.96, 19.62], [1.07, 7.92, 20.19], [2.34, 15.1, 20.31], [5.28, 1.98, 20.72], [3.65, 11.14, 20.9], [4.86, 5.94, 21.13], [0.54, 13.87, 21.38], [1.75, 3.22, 21.62], [0.12, 9.9, 21.8], [3.06, 7.18, 22.2], [4.33, 0.0, 22.32], [1.63, 11.88, 22.89], [0.36, 4.71, 23.01], [2.82, 1.98, 23.42], [4.45, 8.67, 23.6], [3.24, 13.86, 23.83], [2.16, 5.94, 24.08], [0.95, 0.75, 24.32], [2.58, 9.9, 24.5], [5.04, 12.63, 24.9], [3.77, 3.96, 25.02], [1.07, 7.92, 25.59], [2.34, 15.1, 25.71], [5.28, 1.98, 26.12], [3.65, 11.14, 26.3], [4.85, 5.98, 26.63], [0.54, 13.86, 26.77], [1.76, 3.27, 26.92], [0.09, 9.89, 27.23], [3.06, 7.17, 27.79], [4.38, 15.82, 27.7], [1.63, 11.87, 28.21], [0.45, 4.72, 28.44], [2.84, 1.93, 28.59], [4.48, 8.7, 29.13], [3.18, 13.86, 29.21], [2.22, 5.88, 29.69], [0.89, 1.05, 29.7], [2.51, 9.94, 29.82], [5.0, 12.68, 30.38], [3.88, 3.76, 30.13], [2.22, 15.26, 30.94], [0.35, 2.55, 31.55], [3.22, 11.4, 31.58], [0.32, 14.24, 32.03], [4.18, 0.59, 32.41], [3.15, 14.15, 52.88], [1.84, 12.18, 51.86], [4.34, 14.16, 51.59], [4.65, 12.17, 51.68], [3.23, 14.14, 50.18], [0.59, 14.14, 50.32], [4.51, 12.19, 48.8], [1.74, 14.22, 48.83], [1.84, 12.14, 48.83], [0.48, 14.14, 47.43], [3.19, 14.14, 47.36], [1.8, 12.2, 45.97], [4.45, 14.21, 45.95], [4.53, 12.14, 45.96], [3.18, 14.14, 44.54], [0.49, 14.14, 44.52], [4.5, 12.2, 43.11], [1.77, 14.21, 43.1], [1.82, 12.13, 43.1], [0.49, 14.13, 41.68], [3.19, 14.14, 41.67], [1.8, 12.19, 40.24], [4.46, 14.2, 40.25], [4.52, 12.13, 40.25], [3.18, 14.12, 38.86], [0.48, 14.12, 38.8], [4.52, 12.17, 37.41], [1.77, 14.2, 37.39], [1.85, 12.09, 37.34], [0.59, 14.1, 35.93], [3.26, 14.14, 36.07], [1.81, 12.16, 34.46], [4.39, 14.09, 34.59], [4.57, 12.1, 34.56], [3.13, 14.16, 33.4], [3.14, 10.19, 52.88], [1.84, 8.21, 51.86], [4.34, 10.2, 51.6], [4.65, 8.21, 51.68], [3.23, 10.19, 50.18], [0.59, 10.18, 50.31], [4.51, 8.23, 48.8], [1.73, 10.25, 48.84], [1.84, 8.19, 48.83], [0.47, 10.18, 47.42], [3.18, 10.18, 47.36], [1.8, 8.23, 45.96], [4.45, 10.24, 45.97], [4.53, 8.19, 45.96], [3.18, 10.18, 44.52], [0.48, 10.18, 44.51], [4.5, 8.22, 43.1], [1.76, 10.24, 43.13], [1.82, 8.19, 43.1], [0.47, 10.18, 41.66], [3.17, 10.17, 41.64], [1.79, 8.21, 40.24], [4.47, 10.23, 40.28], [4.52, 8.19, 40.24], [3.19, 10.17, 38.78], [0.48, 10.18, 38.77], [4.49, 8.22, 37.4], [1.76, 10.2, 37.41], [1.8, 8.19, 37.44], [0.48, 10.17, 35.91], [3.14, 10.07, 35.83], [1.85, 8.18, 32.51], [4.47, 10.1, 34.67], [4.8, 8.18, 34.35], [3.78, 10.15, 32.83], [3.15, 6.23, 52.88], [1.84, 4.25, 51.86], [4.34, 6.23, 51.59], [4.65, 4.24, 51.68], [3.23, 6.22, 50.18], [0.59, 6.22, 50.32], [4.51, 4.27, 48.8], [1.74, 6.29, 48.83], [1.84, 4.22, 48.83], [0.48, 6.22, 47.43], [3.19, 6.22, 47.37], [1.8, 4.27, 45.96], [4.45, 6.28, 45.95], [4.53, 4.22, 45.96], [3.19, 6.22, 44.54], [0.49, 6.22, 44.53], [4.5, 4.28, 43.1], [1.76, 6.29, 43.08], [1.82, 4.22, 43.1], [0.49, 6.22, 41.69], [3.18, 6.22, 41.67], [1.79, 4.29, 40.24], [4.45, 6.28, 40.21], [4.52, 4.22, 40.25], [3.18, 6.22, 38.85], [0.46, 6.22, 38.79], [4.5, 4.3, 37.4], [1.7, 6.32, 37.29], [1.83, 4.23, 37.39], [0.51, 6.18, 35.91], [3.2, 6.27, 36.01], [1.8, 4.25, 34.14], [4.31, 6.36, 34.61], [4.56, 4.27, 34.51], [3.17, 6.25, 33.23], [3.15, 2.27, 52.88], [1.84, 0.29, 51.86], [4.34, 2.27, 51.59], [4.65, 0.28, 51.68], [3.23, 2.26, 50.18], [0.59, 2.26, 50.32], [4.51, 0.31, 48.8], [1.74, 2.33, 48.83], [1.84, 0.26, 48.83], [0.48, 2.26, 47.42], [3.19, 2.26, 47.36], [1.8, 0.31, 45.96], [4.45, 2.33, 45.95], [4.53, 0.26, 45.96], [3.19, 2.26, 44.54], [0.49, 2.26, 44.52], [4.5, 0.31, 43.1], [1.76, 2.33, 43.1], [1.82, 0.26, 43.1], [0.48, 2.26, 41.68], [3.18, 2.26, 41.67], [1.8, 0.31, 40.24], [4.45, 2.33, 40.25], [4.53, 0.26, 40.24], [3.17, 2.26, 38.84], [0.47, 2.27, 38.79], [4.51, 0.3, 37.4], [1.75, 2.38, 37.39], [1.83, 0.25, 37.38], [0.55, 2.28, 35.91], [3.22, 2.28, 36.04], [1.78, 0.29, 34.57], [4.38, 2.38, 34.65], [4.62, 0.28, 34.46], [3.19, 2.11, 33.33]], "largest_force_eV_per_A": 0.016}, "notes_on_the_results": {"warnings": ["MgAs₄'s bare levels, and so the dipole, are those of its partly filled plane, and may be far from a real surface's. So may the line-up, where the crystals hardly bond.", "BaTiO₃'s bare levels, and so the dipole, are those of its partly filled plane, and may be far from a real surface's. So may the line-up, where the crystals hardly bond.", "The joined cell has rearranged, moving an atom of Ba in BaTiO₃ by 1.9 Å, and another search could end elsewhere.", "The crystals have begun to react or mix, and the values include that. These atoms have lost at least half of their shortest bonds to their own crystal, and are bonded to the other: 1 Ba of BaTiO₃ (from O to As).", "The film is thin, and has vacuum above it, so one under an electrode could keep more polarisation. Where the cell is wide enough, it may have lost its field by splitting into columns that are polarised in opposite directions, in a pattern that depends on the cell and can differ between the joined cell and the film alone. The comparison with measurements had nearly rigid films, and doesn't test a freed one.", "The pairs of endings were ranked with nearly rigid films, and another could come first if its film were freed too. The standard errors don't allow for that, or for a tie."]}, "run_times": ["structure search with the learned potential PET-MAD and D3 (230 atoms): 914 s on 16 vCPUs (AMD EPYC).", "r²SCAN+rVV10 potentials and edges of a bulk crystal in our DFT code, 2 runs (5 to 20 atoms): 8 to 9 s each on 16 vCPUs (AMD EPYC, Intel Xeon).", "HSE06 band edges of a bulk crystal in our DFT code, 2 runs (5 to 20 atoms): 6 to 27 s each on 16 vCPUs (AMD EPYC).", "r²SCAN+rVV10 relaxation of a slab in our DFT code, 5 runs (90 to 230 atoms): 233 to 4,174 s each on 16 vCPUs (Intel Xeon).", "r²SCAN+rVV10 single point of a slab in our DFT code, 5 runs (90 to 230 atoms): 109 to 765 s each on 16 vCPUs (Intel Xeon).", "r²SCAN+rVV10 single point of a slab in our DFT code, 4 runs (140 to 230 atoms): 99 to 1,636 s each on 16 vCPUs (AMD EPYC, Intel Xeon).", "r²SCAN+rVV10 single point of a slab in our DFT code (90 atoms): 110 s on 8 vCPUs (AMD EPYC).", "potentials and band edges of a bulk crystal in our DFT code, in r²SCAN+rVV10, 2 runs (5 to 20 atoms): 4 to 11 s each on 16 vCPUs (AMD EPYC).", "r²SCAN+rVV10 relaxation of a slab in our DFT code, by its own optimiser, 2 runs (140 to 230 atoms): 159 to 3,512 s each on 32 vCPUs (AMD EPYC, Intel Xeon).", "HSE06 band edges of MgAs₄, at listed points and over the zone, in our DFT code (20 atoms): 28 s on 16 vCPUs (AMD EPYC).", "HSE06 band edges of BaTiO₃, at listed points and over the zone, in our DFT code (5 atoms): 9 s on 16 vCPUs (AMD EPYC)."]}